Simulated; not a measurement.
{"series": "Solutes and the host's own atoms diffusing along the Σ3 (111)[1-10] symmetric tilt boundary of Ir (fcc)", "what_changes": "the moving element", "about": "These values are gathered from the members' own records, and the series may have further members that aren't given here. A pair of members is compared in the methods that have both. The methods disagree on it if two put it in opposite orders, each by more than any stated margin, and it's otherwise too close to tell if one is within that margin. Signs are counted likewise. A percentage is null where the mean size is within the margin. Agreement between methods doesn't show that they're right.", "quantities": [{"quantity": "activation energy in the easiest direction, in eV", "methods_and_checks": [{"for": ["H", "B", "C", "N", "O", "F", "Mg", "Al", "Si", "P", "S", "Cl", "Ti", "Cu", "Zn", "Mo", "Ru", "Sn", "Ta", "W", "Ir's own atoms", "Th"], "about": "r²SCAN forms and saddles in the DFT code, from a learned potential's search, with the other methods as single points on those structures, scaled to their own lattices. They're at 0 K, with one defect in a small periodic cell. Each activation energy counts from the lowest state in its own cell, so a boundary that binds the mover can have a higher one than the crystal and still carry more. H, B, C, N and O were made to travel only as interstitials. This sort missed its lab check, of activation energies in metals. Differences between guests in one metal were off by 0.41 eV, or 148% of their measured size. Differences between metals' self-diffusion were off by 0.50 eV, or 54% of their measured size. Most guests' measurements are of the triple product, which includes segregation, and were compared with the route's top over the guest in the perfect crystal. The median of three of our higher-energy boundaries stood for a polycrystal. Each was taken in its easiest direction, though a real polycrystal needs the harder ones too."}, {"for": ["Mn", "Co"], "about": "r²SCAN forms and saddles in the DFT code, from a learned potential's search, with the other methods as single points on those structures, scaled to their own lattices. They're at 0 K, with one defect in a small periodic cell. Each activation energy counts from the lowest state in its own cell, so a boundary that binds the mover can have a higher one than the crystal and still carry more. H, B, C, N and O were made to travel only as interstitials. This sort missed its lab check, of activation energies in metals. Differences between guests in one metal were off by 0.41 eV, or 148% of their measured size. Differences between metals' self-diffusion were off by 0.50 eV, or 54% of their measured size. Most guests' measurements are of the triple product, which includes segregation, and were compared with the route's top over the guest in the perfect crystal. The median of three of our higher-energy boundaries stood for a polycrystal. Each was taken in its easiest direction, though a real polycrystal needs the harder ones too."}], "members": [{"member": "H", "r²SCAN": 0.29, "PBEsol": 0.4, "RPBE": 0.29}, {"member": "B", "r²SCAN": 1.75, "PBEsol": 1.88, "RPBE": 1.67}, {"member": "C", "r²SCAN": 1.2, "PBEsol": 1.41, "RPBE": 1.19}, {"member": "N", "r²SCAN": 2.02, "PBEsol": 1.9, "RPBE": 1.8}, {"member": "O", "r²SCAN": 2.77, "PBEsol": 2.6, "RPBE": 2.56}, {"member": "F", "r²SCAN": 2.46, "PBEsol": 2.95, "RPBE": 2.38}, {"member": "Mg", "r²SCAN": 3.68, "PBEsol": 4.01, "RPBE": 3.43}, {"member": "Al", "r²SCAN": 3.65, "PBEsol": 3.96, "RPBE": 3.4}, {"member": "Si", "r²SCAN": 2.81, "PBEsol": 3.28, "RPBE": 2.66}, {"member": "P", "r²SCAN": 1.8, "PBEsol": 2.33, "RPBE": 1.81}, {"member": "S", "note": "For S as an interstitial, or on a site beside an interstitial Ir atom, at the boundary: it probably lies lower just beyond the searched zone, so it may not stay at the boundary.", "r²SCAN": 2.59, "PBEsol": 3.06, "RPBE": 2.54}, {"member": "Cl", "r²SCAN": 3.12, "PBEsol": 3.09, "RPBE": 2.85}, {"member": "Ti", "r²SCAN": 3.74, "PBEsol": 4.09, "RPBE": 3.5}, {"member": "Mn", "r²SCAN": 3.7, "PBEsol": 4.13, "RPBE": 3.5}, {"member": "Co", "r²SCAN": 3.57, "PBEsol": 3.9, "RPBE": 3.35}, {"member": "Cu", "r²SCAN": 3.45, "PBEsol": 3.8, "RPBE": 3.25}, {"member": "Zn", "r²SCAN": 3.53, "PBEsol": 3.86, "RPBE": 3.31}, {"member": "Mo", "r²SCAN": 3.84, "PBEsol": 4.19, "RPBE": 3.65}, {"member": "Ru", "r²SCAN": 3.73, "PBEsol": 4.11, "RPBE": 3.54}, {"member": "Sn", "r²SCAN": 3.28, "PBEsol": 3.59, "RPBE": 3.05}, {"member": "Ta", "r²SCAN": 3.75, "PBEsol": 4.08, "RPBE": 3.51}, {"member": "W", "r²SCAN": 4.1, "PBEsol": 4.41, "RPBE": 3.87}, {"member": "Ir's own atoms", "r²SCAN": 3.6, "PBEsol": 3.96, "RPBE": 3.39}, {"member": "Th", "r²SCAN": 2.71, "PBEsol": 3.07, "RPBE": 2.57}], "agreement": {"margin": 0.05, "PBEsol against r²SCAN": {"on_each_member's_sign": {"agree": 24, "disagree": 0}, "on_each_pair's_order": {"agree": 251, "disagree": 5, "too_close_to_tell": 20}, "mean_difference": 0.288, "mean_absolute_difference_as_percent_of_the_mean_size": 10.6, "mean_absolute_difference_in_changes_between_members_as_percent_of_their_mean_size": 18.3}, "RPBE against r²SCAN": {"on_each_member's_sign": {"agree": 24, "disagree": 0}, "on_each_pair's_order": {"agree": 255, "disagree": 0, "too_close_to_tell": 21}, "mean_difference": -0.17, "mean_absolute_difference_as_percent_of_the_mean_size": 5.7, "mean_absolute_difference_in_changes_between_members_as_percent_of_their_mean_size": 9.0}}}, {"quantity": "segregation energy of the lowest state, in eV (negative where it's bound)", "methods_and_checks": [{"for": ["H", "B", "C", "N", "O", "F", "Mg", "Al", "Si", "P", "S", "Cl", "Ti", "Cu", "Zn", "Mo", "Ru", "Sn", "Ta", "W", "Th"], "about": "r²SCAN forms and saddles in the DFT code, from a learned potential's search, with the other methods as single points on those structures, scaled to their own lattices. They're at 0 K, with one defect in a small periodic cell. Each activation energy counts from the lowest state in its own cell, so a boundary that binds the mover can have a higher one than the crystal and still carry more. H, B, C, N and O were made to travel only as interstitials. This sort missed its lab check, of activation energies in metals. Differences between guests in one metal were off by 0.41 eV, or 148% of their measured size. Differences between metals' self-diffusion were off by 0.50 eV, or 54% of their measured size. Most guests' measurements are of the triple product, which includes segregation, and were compared with the route's top over the guest in the perfect crystal. The median of three of our higher-energy boundaries stood for a polycrystal. Each was taken in its easiest direction, though a real polycrystal needs the harder ones too."}, {"for": ["Mn", "Co"], "about": "r²SCAN forms and saddles in the DFT code, from a learned potential's search, with the other methods as single points on those structures, scaled to their own lattices. They're at 0 K, with one defect in a small periodic cell. Each activation energy counts from the lowest state in its own cell, so a boundary that binds the mover can have a higher one than the crystal and still carry more. H, B, C, N and O were made to travel only as interstitials. This sort missed its lab check, of activation energies in metals. Differences between guests in one metal were off by 0.41 eV, or 148% of their measured size. Differences between metals' self-diffusion were off by 0.50 eV, or 54% of their measured size. Most guests' measurements are of the triple product, which includes segregation, and were compared with the route's top over the guest in the perfect crystal. The median of three of our higher-energy boundaries stood for a polycrystal. Each was taken in its easiest direction, though a real polycrystal needs the harder ones too."}], "members": [{"member": "H", "r²SCAN": -0.01, "PBEsol": 0.0, "RPBE": 0.0}, {"member": "B", "r²SCAN": 0.03, "PBEsol": 0.01, "RPBE": 0.02}, {"member": "C", "r²SCAN": 0.02, "PBEsol": 0.01, "RPBE": 0.01}, {"member": "N", "r²SCAN": -0.08, "PBEsol": -0.09, "RPBE": -0.07}, {"member": "O", "r²SCAN": -0.19, "PBEsol": -0.16, "RPBE": -0.15}, {"member": "F", "r²SCAN": -0.27, "PBEsol": -0.27, "RPBE": -0.26}, {"member": "Mg", "r²SCAN": -0.19, "PBEsol": -0.2, "RPBE": -0.18}, {"member": "Al", "r²SCAN": -0.14, "PBEsol": -0.16, "RPBE": -0.14}, {"member": "Si", "r²SCAN": -0.12, "PBEsol": -0.13, "RPBE": -0.12}, {"member": "P", "r²SCAN": -0.18, "PBEsol": -0.2, "RPBE": -0.18}, {"member": "S", "note": "For S as an interstitial, or on a site beside an interstitial Ir atom, at the boundary: it probably lies lower just beyond the searched zone, so it may not stay at the boundary.", "r²SCAN": -0.21, "PBEsol": -0.21, "RPBE": -0.19}, {"member": "Cl", "r²SCAN": -0.63, "PBEsol": -0.39, "RPBE": -0.56}, {"member": "Ti", "r²SCAN": -0.14, "PBEsol": -0.13, "RPBE": -0.12}, {"member": "Mn", "r²SCAN": -0.13, "PBEsol": -0.1, "RPBE": -0.1}, {"member": "Co", "r²SCAN": -0.11, "PBEsol": -0.14, "RPBE": -0.13}, {"member": "Cu", "r²SCAN": -0.22, "PBEsol": -0.22, "RPBE": -0.2}, {"member": "Zn", "r²SCAN": -0.2, "PBEsol": -0.21, "RPBE": -0.19}, {"member": "Mo", "r²SCAN": -0.08, "PBEsol": -0.08, "RPBE": -0.07}, {"member": "Ru", "note": "For Ru in place of Ir, with one Ir vacancy, in the perfect crystal: the final single point at its highest point in any direction is magnetic, which lowers it by 0.11 eV in r²SCAN, and it wasn't relaxed in that state.", "r²SCAN": -0.03, "PBEsol": -0.04, "RPBE": -0.03}, {"member": "Sn", "r²SCAN": -0.1, "PBEsol": -0.12, "RPBE": -0.1}, {"member": "Ta", "r²SCAN": -0.11, "PBEsol": -0.11, "RPBE": -0.1}, {"member": "W", "r²SCAN": -0.08, "PBEsol": -0.08, "RPBE": -0.07}, {"member": "Th", "r²SCAN": -0.21, "PBEsol": -0.21, "RPBE": -0.18}], "agreement": {"margin": 0.05, "PBEsol against r²SCAN": {"on_each_member's_sign": {"agree": 19, "disagree": 0, "too_close_to_tell": 4}, "on_each_pair's_order": {"agree": 166, "disagree": 0, "too_close_to_tell": 87}, "mean_difference": 0.00652, "mean_absolute_difference_as_percent_of_the_mean_size": 14.1, "mean_absolute_difference_in_changes_between_members_as_percent_of_their_mean_size": 28.1}, "RPBE against r²SCAN": {"on_each_member's_sign": {"agree": 19, "disagree": 0, "too_close_to_tell": 4}, "on_each_pair's_order": {"agree": 162, "disagree": 0, "too_close_to_tell": 91}, "mean_difference": 0.0117, "mean_absolute_difference_as_percent_of_the_mean_size": 10.1, "mean_absolute_difference_in_changes_between_members_as_percent_of_their_mean_size": 15.3}}}, {"quantity": "activation energy in the easiest direction less the perfect crystal's, in eV", "methods_and_checks": [{"for": ["H", "B", "C", "N", "O", "F", "Mg", "Al", "Si", "P", "S", "Cl", "Ti", "Cu", "Zn", "Mo", "Ru", "Sn", "Ta", "W", "Ir's own atoms", "Th"], "about": "r²SCAN forms and saddles in the DFT code, from a learned potential's search, with the other methods as single points on those structures, scaled to their own lattices. They're at 0 K, with one defect in a small periodic cell. Each activation energy counts from the lowest state in its own cell, so a boundary that binds the mover can have a higher one than the crystal and still carry more. H, B, C, N and O were made to travel only as interstitials. This sort missed its lab check, of activation energies in metals. Differences between guests in one metal were off by 0.41 eV, or 148% of their measured size. Differences between metals' self-diffusion were off by 0.50 eV, or 54% of their measured size. Most guests' measurements are of the triple product, which includes segregation, and were compared with the route's top over the guest in the perfect crystal. The median of three of our higher-energy boundaries stood for a polycrystal. Each was taken in its easiest direction, though a real polycrystal needs the harder ones too."}, {"for": ["Mn", "Co"], "about": "r²SCAN forms and saddles in the DFT code, from a learned potential's search, with the other methods as single points on those structures, scaled to their own lattices. They're at 0 K, with one defect in a small periodic cell. Each activation energy counts from the lowest state in its own cell, so a boundary that binds the mover can have a higher one than the crystal and still carry more. H, B, C, N and O were made to travel only as interstitials. This sort missed its lab check, of activation energies in metals. Differences between guests in one metal were off by 0.41 eV, or 148% of their measured size. Differences between metals' self-diffusion were off by 0.50 eV, or 54% of their measured size. Most guests' measurements are of the triple product, which includes segregation, and were compared with the route's top over the guest in the perfect crystal. The median of three of our higher-energy boundaries stood for a polycrystal. Each was taken in its easiest direction, though a real polycrystal needs the harder ones too."}], "members": [{"member": "H", "r²SCAN": -0.01, "PBEsol": -0.03, "RPBE": -0.02}, {"member": "B", "r²SCAN": -0.65, "PBEsol": -0.62, "RPBE": -0.59}, {"member": "C", "r²SCAN": -0.34, "PBEsol": -0.32, "RPBE": -0.3}, {"member": "N", "r²SCAN": -0.25, "PBEsol": -0.2, "RPBE": -0.21}, {"member": "O", "r²SCAN": -0.1, "PBEsol": -0.05, "RPBE": -0.07}, {"member": "F", "r²SCAN": -0.48, "PBEsol": -0.32, "RPBE": -0.43}, {"member": "Mg", "r²SCAN": -0.58, "PBEsol": -0.58, "RPBE": -0.54}, {"member": "Al", "r²SCAN": -0.46, "PBEsol": -0.49, "RPBE": -0.45}, {"member": "Si", "r²SCAN": -0.41, "PBEsol": -0.33, "RPBE": -0.33}, {"member": "P", "r²SCAN": -0.33, "PBEsol": -0.25, "RPBE": -0.25}, {"member": "S", "note": "For S as an interstitial, or on a site beside an interstitial Ir atom, at the boundary: it probably lies lower just beyond the searched zone, so it may not stay at the boundary.", "r²SCAN": -0.12, "PBEsol": 0.04, "RPBE": -0.09}, {"member": "Cl", "r²SCAN": -0.07, "PBEsol": -0.38, "RPBE": -0.13}, {"member": "Ti", "r²SCAN": -0.7, "PBEsol": -0.71, "RPBE": -0.65}, {"member": "Mn", "r²SCAN": -0.57, "PBEsol": -0.42, "RPBE": -0.48}, {"member": "Co", "r²SCAN": -0.5, "PBEsol": -0.46, "RPBE": -0.46}, {"member": "Cu", "r²SCAN": -0.57, "PBEsol": -0.57, "RPBE": -0.56}, {"member": "Zn", "r²SCAN": -0.57, "PBEsol": -0.58, "RPBE": -0.56}, {"member": "Mo", "r²SCAN": -0.79, "PBEsol": -0.77, "RPBE": -0.73}, {"member": "Ru", "note": "For Ru in place of Ir, with one Ir vacancy, in the perfect crystal: the final single point at its highest point in any direction is magnetic, which lowers it by 0.11 eV in r²SCAN, and it wasn't relaxed in that state.", "r²SCAN": -0.69, "PBEsol": -0.79, "RPBE": -0.72}, {"member": "Sn", "r²SCAN": -0.6, "PBEsol": -0.62, "RPBE": -0.57}, {"member": "Ta", "r²SCAN": -0.63, "PBEsol": -0.65, "RPBE": -0.6}, {"member": "W", "r²SCAN": -0.77, "PBEsol": -0.76, "RPBE": -0.71}, {"member": "Ir's own atoms", "r²SCAN": -0.72, "PBEsol": -0.74, "RPBE": -0.68}, {"member": "Th", "r²SCAN": -0.29, "PBEsol": -0.31, "RPBE": -0.29}], "agreement": {"margin": 0.05, "PBEsol against r²SCAN": {"on_each_member's_sign": {"agree": 21, "disagree": 0, "too_close_to_tell": 3}, "on_each_pair's_order": {"agree": 220, "disagree": 7, "too_close_to_tell": 49}, "mean_difference": 0.0121, "mean_absolute_difference_as_percent_of_the_mean_size": 12.6, "mean_absolute_difference_in_changes_between_members_as_percent_of_their_mean_size": 34.9}, "RPBE against r²SCAN": {"on_each_member's_sign": {"agree": 23, "disagree": 0, "too_close_to_tell": 1}, "on_each_pair's_order": {"agree": 228, "disagree": 0, "too_close_to_tell": 48}, "mean_difference": 0.0325, "mean_absolute_difference_as_percent_of_the_mean_size": 8.7, "mean_absolute_difference_in_changes_between_members_as_percent_of_their_mean_size": 14.5}}}, {"quantity": "activation energy of that mover's dilute flux in the easiest direction less the perfect crystal's, in eV (with the segregation energy counted)", "methods_and_checks": [{"for": ["H", "B", "C", "N", "O", "F", "Mg", "Al", "Si", "P", "S", "Cl", "Ti", "Cu", "Zn", "Mo", "Ru", "Sn", "Ta", "W", "Th"], "about": "r²SCAN forms and saddles in the DFT code, from a learned potential's search, with the other methods as single points on those structures, scaled to their own lattices. They're at 0 K, with one defect in a small periodic cell. Each activation energy counts from the lowest state in its own cell, so a boundary that binds the mover can have a higher one than the crystal and still carry more. H, B, C, N and O were made to travel only as interstitials. This sort missed its lab check, of activation energies in metals. Differences between guests in one metal were off by 0.41 eV, or 148% of their measured size. Differences between metals' self-diffusion were off by 0.50 eV, or 54% of their measured size. Most guests' measurements are of the triple product, which includes segregation, and were compared with the route's top over the guest in the perfect crystal. The median of three of our higher-energy boundaries stood for a polycrystal. Each was taken in its easiest direction, though a real polycrystal needs the harder ones too."}, {"for": ["Mn", "Co"], "about": "r²SCAN forms and saddles in the DFT code, from a learned potential's search, with the other methods as single points on those structures, scaled to their own lattices. They're at 0 K, with one defect in a small periodic cell. Each activation energy counts from the lowest state in its own cell, so a boundary that binds the mover can have a higher one than the crystal and still carry more. H, B, C, N and O were made to travel only as interstitials. This sort missed its lab check, of activation energies in metals. Differences between guests in one metal were off by 0.41 eV, or 148% of their measured size. Differences between metals' self-diffusion were off by 0.50 eV, or 54% of their measured size. Most guests' measurements are of the triple product, which includes segregation, and were compared with the route's top over the guest in the perfect crystal. The median of three of our higher-energy boundaries stood for a polycrystal. Each was taken in its easiest direction, though a real polycrystal needs the harder ones too."}], "members": [{"member": "H", "r²SCAN": -0.02, "PBEsol": -0.03, "RPBE": -0.03}, {"member": "B", "r²SCAN": -0.62, "PBEsol": -0.61, "RPBE": -0.57}, {"member": "C", "r²SCAN": -0.32, "PBEsol": -0.31, "RPBE": -0.29}, {"member": "N", "r²SCAN": -0.33, "PBEsol": -0.29, "RPBE": -0.28}, {"member": "O", "r²SCAN": -0.28, "PBEsol": -0.21, "RPBE": -0.22}, {"member": "F", "r²SCAN": -0.74, "PBEsol": -0.6, "RPBE": -0.68}, {"member": "Mg", "r²SCAN": -0.77, "PBEsol": -0.78, "RPBE": -0.71}, {"member": "Al", "r²SCAN": -0.6, "PBEsol": -0.64, "RPBE": -0.59}, {"member": "Si", "r²SCAN": -0.53, "PBEsol": -0.46, "RPBE": -0.45}, {"member": "P", "r²SCAN": -0.51, "PBEsol": -0.45, "RPBE": -0.43}, {"member": "S", "note": "For S as an interstitial, or on a site beside an interstitial Ir atom, at the boundary: it probably lies lower just beyond the searched zone, so it may not stay at the boundary.", "r²SCAN": -0.33, "PBEsol": -0.17, "RPBE": -0.28}, {"member": "Cl", "r²SCAN": -0.7, "PBEsol": -0.77, "RPBE": -0.69}, {"member": "Ti", "r²SCAN": -0.83, "PBEsol": -0.84, "RPBE": -0.77}, {"member": "Mn", "r²SCAN": -0.71, "PBEsol": -0.52, "RPBE": -0.58}, {"member": "Co", "r²SCAN": -0.61, "PBEsol": -0.6, "RPBE": -0.59}, {"member": "Cu", "r²SCAN": -0.79, "PBEsol": -0.79, "RPBE": -0.76}, {"member": "Zn", "r²SCAN": -0.77, "PBEsol": -0.78, "RPBE": -0.75}, {"member": "Mo", "r²SCAN": -0.87, "PBEsol": -0.85, "RPBE": -0.8}, {"member": "Ru", "note": "For Ru in place of Ir, with one Ir vacancy, in the perfect crystal: the final single point at its highest point in any direction is magnetic, which lowers it by 0.11 eV in r²SCAN, and it wasn't relaxed in that state.", "r²SCAN": -0.73, "PBEsol": -0.83, "RPBE": -0.75}, {"member": "Sn", "r²SCAN": -0.71, "PBEsol": -0.74, "RPBE": -0.67}, {"member": "Ta", "r²SCAN": -0.74, "PBEsol": -0.76, "RPBE": -0.7}, {"member": "W", "r²SCAN": -0.85, "PBEsol": -0.84, "RPBE": -0.78}, {"member": "Th", "r²SCAN": -0.5, "PBEsol": -0.52, "RPBE": -0.47}], "agreement": {"margin": 0.05, "PBEsol against r²SCAN": {"on_each_member's_sign": {"agree": 22, "disagree": 0, "too_close_to_tell": 1}, "on_each_pair's_order": {"agree": 193, "disagree": 3, "too_close_to_tell": 57}, "mean_difference": 0.0204, "mean_absolute_difference_as_percent_of_the_mean_size": 8.0, "mean_absolute_difference_in_changes_between_members_as_percent_of_their_mean_size": 31.0}, "RPBE against r²SCAN": {"on_each_member's_sign": {"agree": 22, "disagree": 0, "too_close_to_tell": 1}, "on_each_pair's_order": {"agree": 197, "disagree": 0, "too_close_to_tell": 56}, "mean_difference": 0.0443, "mean_absolute_difference_as_percent_of_the_mean_size": 7.8, "mean_absolute_difference_in_changes_between_members_as_percent_of_their_mean_size": 15.1}}}]}